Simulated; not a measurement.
{"formula": "Al4Sb2O9", "space_group": "Pbam", "property": "elastic stiffness", "method": {"name": "r²SCAN, from the stresses under strains of about 1% with the atoms relaxed, at 0 K", "program": "dft", "known_error": "In our tests of r²SCAN on semiconductors and insulators without moments, the bulk modulus was typically 6% from the measured one (167 crystals), and the shear modulus 4%, mostly too high (57)."}, "notes": ["The constants are the independent ones, in Voigt's notation, with x along a and y in the plane of a and b.", "The first three moduli are a polycrystal's, as Hill's means of Reuss's and Voigt's bounds, and they give the sound speeds and the Debye temperature. The hydrostatic bulk modulus is a single crystal's, in the limit of zero pressure. The minimum conductivity is Cahill's estimate of what vibrations alone would carry in the same solid fully disordered, at high temperature, and isn't the crystal's.", "An elastically stable crystal can still have unstable vibrations.", "The values leave out spin–orbit coupling.", "The remaining notes are on the crystal's structure and ground state.", "The gap in r²SCAN is typically 20 to 30% too narrow, by our tests."], "structure": {"cell": {"a": 7.791, "b": 7.944, "c": 5.679}, "sites": [["Al", "4e", 0, 0, 0.2389], ["Al", "4g", 0.151, 0.3401, 0], ["Sb", "4h", 0.1837, 0.6685, 0.5], ["O", "2c", 0, 0.5, 0], ["O", "4g", 0.1332, 0.9079, 0], ["O", "4h", 0.1392, 0.924, 0.5], ["O", "8i", 0.1359, 0.2031, 0.2516]], "relaxed_in": "r²SCAN", "starting_structure": "a guess, made by putting other elements into another crystal's structure, and relaxing or resizing it with learned potentials"}, "values": {"bulk_modulus_GPa": 125, "shear_modulus_GPa": 80.6, "young_modulus_GPa": 199, "poisson_ratio": 0.23, "elastically_stable": true, "elastic_constants_GPa": {"C11": 195, "C12": 88.0, "C13": 66.9, "C22": 197, "C23": 78.2, "C33": 272, "C44": 95.8, "C55": 72.2, "C66": 103}, "density_g_per_cm3": 4.68, "hydrostatic_bulk_modulus_GPa": 124, "bulk_modulus_bounds_GPa": [124, 126], "shear_modulus_bounds_GPa": [78.3, 82.9], "universal_anisotropy_index": 0.31, "bulk_over_shear_modulus": 1.55, "young_moduli_along_x_y_z_GPa": [152, 148, 235], "linear_compressibilities_along_x_y_z_per_TPa": [3.12, 2.85, 2.09], "longitudinal_sound_speed_km_per_s": 7.04, "transverse_sound_speed_km_per_s": 4.15, "mean_sound_speed_km_per_s": 4.6, "debye_temperature_K": 603, "minimum_lattice_thermal_conductivity_W_per_m_K": 1.7}, "ground_state": {"method": "r²SCAN", "program": "dft", "energy_above_hull_meV_per_atom": 0, "magnetic_order": "none"}, "run_times": {"this_property": ["r²SCAN relaxation in a fixed cell for the elastic constants, 7 runs (30 atoms, 54 k-points): from 10 s (2 steps) to 34 s (5 steps) on 16 vCPUs (AMD EPYC), summing to 2.4 min."]}}